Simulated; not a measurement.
{"property": "nucleation of a metal on a surface: a small cluster, flat against heaped", "metal": "Ru", "atoms": 5, "substrate": "bare RuO₂(110)", "series": ["Ru clusters on bare RuO₂(110), by the number of atoms", "Clusters of 5 atoms on bare RuO₂(110), by the metal", "Clusters of 5 Ru atoms, by the substrate"], "slab": "The slab was cut from the bulk crystal, with 3 trilayers. The lowest is held at the bulk's places. Its cell has 108 atoms. This slab's lowest state is magnetic in r²SCAN+rVV10, and more weakly so in RPBE, which wasn't checked against a measurement.", "method": "Plane-wave PAW DFT, with a dipole correction, a 3×3 k-mesh and 0.15 eV of Gaussian smearing, from which the energies are extrapolated to none. PBEsol (cutoff 510 eV) chose the structures. r²SCAN+rVV10 (570 eV) and RPBE (510 eV) relaxed those again wherever they give a value, with no wider search. All are on r²SCAN+rVV10's lattice. In the DFT code each final energy had a search for lower electronic states with collinear spins, which doesn't try every magnetic order. There is no spin–orbit, zero-point or thermal term, and no vibrations were calculated. The free atom is in each method's lowest state, which needn't be the real atom's.", "search": "The learned potentials PET-MAD-S v1.6.0 and PET-OMat-S v1.0.0 (with D3) and a third one relaxed 510 random, grown and altered starts, and any that split or came within 4.3 Å of its periodic image was dropped. PBEsol at 450 eV on a 2×2 k-mesh shifted off Γ began to relax 25 of their low structures, and went on with 9, of which 2 had the full settings. A potential also chose some of the relaxations' steps, but every structure here ends on DFT's own forces (at most 0.06 eV/Å, or 0.08 in the other relaxed methods).", "definitions": "A cluster is heaped if an atom sits on top of others, or stands over 1.2 Å above one and clearly further from the slab, so an upright one counts. Any other is called flat, and can be tilted, puckered or even three-dimensional. Either may be a saddle. One under which a bond of the slab has parted counts apart, as reacted. Reactions, alloying and defects weren't searched for. But for their difference, the energies are of the lower of flat and heaped, and a positive binding is a gain.", "known_errors": "This method missed our own marks against measurements. In r²SCAN+rVV10, dimers' binding on metals had a median error of 47% (0.09 eV; always guessing the measured median gives 34%), too strong in 6 of 14, with the right sign in 10 of 11 changes over 0.1 eV. Lone atoms' binding, nearly all on metals, had a median error of 26% (0.53 eV; always guessing the measured median gives 15%), too strong in 21 of 26, with the right sign in 48 of 62 changes over 0.1 eV. Whether the flat cluster of six is the lower gave the observed wetting in 50 of 59 pairs, and wrongly said 'wets' in 9 and 'does not wet' in 0, while guessing that metals alone are wetted gets 50. No nitride, silica or passivated face was among these. A search of twice the effort from another seed, on 25 random pairs of this sort, ended over 0.1 eV lower for 8 of 129 structures and as much higher for 1 (by at most 1.2 eV, or 11% of that one's binding against free atoms). It found 6 forms that the first hadn't, and missed 3. With a denser mesh (and a metal one layer thicker) or a wider sheet, the binding per atom of 12 clusters of four against free atoms moved by at most 0.09 eV (2%). Heaped less flat moved by at most 0.11 eV (10% of its mean size), but for one case whose new search missed the lowest heap, by 2.0 eV.", "doubts": ["Some of these results are doubtful; see the notes after them."], "energies_eV": {"heaped less flat, for the whole cluster (positive if flat is lower)": {"PBEsol": -0.58, "r²SCAN+rVV10": -0.59, "RPBE": -1.09}, "binding per atom, against lone adatoms": {"PBEsol": 1.32, "r²SCAN+rVV10": 1.4, "RPBE": 1.39}, "binding of the last atom, against a lone adatom": {"PBEsol": 1.71, "r²SCAN+rVV10": 1.46, "RPBE": 1.78}, "energy per atom over the bulk metal": {"PBEsol": 1.75, "r²SCAN+rVV10": 1.69, "RPBE": 1.57}, "binding per atom, against free atoms": {"PBEsol": 6.01, "r²SCAN+rVV10": 4.98, "RPBE": 4.41}, "binding against two clusters, of 3 and 2 atoms": {"PBEsol": 2.17, "r²SCAN+rVV10": 2.25, "RPBE": 2.66}}, "agreement_on_the_sign": {"heaped less flat, for the whole cluster (positive if flat is lower)": "all 3 methods agree", "binding per atom, against lone adatoms": "all 3 methods agree"}, "structures_in_PBEsol": {"surface_cell_ang": [[11.25, 0.0], [-4.16, 10.45]], "flat": {"shape": "planar", "raised_atoms": 0, "distances_between_neighbours_ang": [2.33, 2.35, 2.37, 2.55, 2.73, 2.76, 2.94], "each_atom's_nearest_in_the_slab_ang": ["O 1.96", "O 1.96, O 1.98", "O 2.03, O 2.14", "O 1.95", "O 1.95, O 2.02"], "heights_over_the_clean_slab's_highest_atom_but_H_ang": [0.9, 0.7, 0.76, 1.12, 0.52], "largest_move_of_a_slab_atom_but_H_ang": 0.44, "bader_charge_e": 2.31, "atoms'_Hirshfeld_moments_muB": [0.2, 0.1, 0.0, 0.5, 0.0], "moment_of_the_cell_muB": 4.6, "work_function_eV": 4.64, "binding_within_the_cluster_lifted_off_and_frozen_eV": 16.0, "binding_of_that_frozen_cluster_to_the_slab_eV": 13.49, "distance_to_its_periodic_image_ang": 6.3, "atoms_from_its_middle_ang": ["Ru 0.59 0.65 0.10", "Ru -2.18 -0.28 -0.10", "Ru 0.21 -1.64 -0.04", "Ru -1.38 1.91 0.32", "Ru 2.75 -0.65 -0.28"], "nearest_slab_atoms_ang": ["O -0.77 3.53 -0.56", "O 2.20 -0.38 -2.13", "O -3.85 -1.16 -0.64", "O 1.82 1.95 -0.72", "O -1.71 -0.63 -2.00", "O 4.53 0.26 -0.59", "O -1.23 -2.93 -0.62", "O 0.88 -2.42 -1.92", "Ru 2.87 -2.33 -2.01", "Ru 0.23 -0.44 -2.15", "Ru -2.34 1.31 -2.03", "Ru 3.32 1.27 -1.91", "O -0.38 1.42 -2.36", "Ru -2.76 -2.31 -1.92", "O 4.86 -2.16 -1.90", "O -2.97 3.13 -2.01", "Ru -0.23 -4.06 -1.92", "Ru 0.66 3.00 -1.95", "O -4.33 1.15 -1.87"]}, "heaped": {"shape": "three-dimensional", "raised_atoms": 1, "distances_between_neighbours_ang": [2.23, 2.34, 2.35, 2.44, 2.44, 2.47, 2.56, 2.63, 3.28], "each_atom's_nearest_in_the_slab_ang": ["O 2.00", "O 1.91", "O 1.95, O 2.07", "O 3.79", "O 2.00"], "heights_over_the_clean_slab's_highest_atom_but_H_ang": [0.98, 1.04, 0.73, 2.7, 1.08], "largest_move_of_a_slab_atom_but_H_ang": 0.39, "bader_charge_e": 1.89, "atoms'_Hirshfeld_moments_muB": [0.0, 0.4, 0.0, 0.0, 0.5], "moment_of_the_cell_muB": 4.2, "work_function_eV": 4.31, "binding_within_the_cluster_lifted_off_and_frozen_eV": 18.81, "binding_of_that_frozen_cluster_to_the_slab_eV": 11.26, "distance_to_its_periodic_image_ang": 7.8, "atoms_from_its_middle_ang": ["Ru -0.64 1.61 -0.33", "Ru -1.55 -0.68 -0.26", "Ru 1.50 0.48 -0.57", "Ru 0.25 0.28 1.39", "Ru 0.44 -1.69 -0.22"], "nearest_slab_atoms_ang": ["O -2.84 -1.78 -1.16", "O 3.15 1.33 -1.18", "O -0.13 -3.38 -1.12", "O 0.42 3.09 -1.15", "O 0.84 0.75 -2.52", "O -1.80 2.50 -2.28", "Ru -1.17 0.58 -2.52", "Ru 1.45 -1.16 -2.56", "Ru 1.89 2.43 -2.44", "O -0.52 -1.26 -2.79", "O -3.14 0.53 -2.53", "Ru -1.59 -2.84 -2.46", "O 3.42 -1.03 -2.45", "O 2.09 -3.01 -2.51", "Ru -0.67 4.15 -2.41"]}}, "lone_adatom": {"binding_against_the_free_atom_eV": {"PBEsol": 4.7, "r²SCAN+rVV10": 3.59, "RPBE": 3.02}, "in_PBEsol": {"each_atom's_nearest_in_the_slab_ang": ["O 1.91, O 1.92"], "heights_over_the_clean_slab's_highest_atom_but_H_ang": [0.4], "largest_move_of_a_slab_atom_but_H_ang": 0.27, "bader_charge_e": 0.73, "atoms'_Hirshfeld_moments_muB": [0.0], "moment_of_the_cell_muB": 5.1, "work_function_eV": 4.97}}, "free_atom's_unpaired_electrons": {"PBEsol": 4.0, "r²SCAN+rVV10": 4.0, "RPBE": 4.0}, "bulk_metal_cohesive_energy_eV": {"PBEsol": 7.77, "r²SCAN+rVV10": 6.67, "RPBE": 5.98}, "clean_slab_in_PBEsol": {"work_function_eV": 5.39}, "other_runs": "Those of the lone adatom, the clean slab and the other references are in this pair's record of two atoms, and each smaller cluster's in its own.", "notes_on_the_results": {"doubts": ["The lone adatom is only metastable. A separate search found one that stretches or opens a bond of the surface, and is more strongly bound by 0.75 eV in r²SCAN+rVV10 (17% of its binding) and 1.26 eV in RPBE (29% of its binding).", "With 2 and 3 Ru a reacted structure lies lower in PBEsol, so the intact ones that the energies use are only metastable.", "The program questioned the state or energy of the flat cluster in r²SCAN+rVV10 (lower_energy_magnetic_state).", "The clean slab is magnetic in PBEsol, r²SCAN+rVV10 and RPBE, which may be an artefact, and the energies there include whatever of that magnetism the metal quenches."]}, "run_times": ["relaxations with a learned potential, and not DFT, 5 runs (113 atoms): 2 to 37 s each on one shared H100.", "search for a cluster's structures on the learned potential PET-MAD-S v1.6.0 (113 atoms): 1,406 s on 8 vCPUs (AMD EPYC).", "search for a cluster's structures on the learned potential PET-OMat-S v1.0.0 (113 atoms): 1,184 s on 8 vCPUs (AMD EPYC).", "PBEsol points of a first look at a cluster, in the DFT code, 9 runs (113 atoms): 185 to 480 s each on 16 vCPUs (AMD EPYC, Intel Xeon).", "PBEsol points of a first look at a cluster (first steps chosen on PET-MAD-S v1.6.0, corrected to them), in the DFT code, 6 runs (113 atoms): 188 to 404 s each on 16 vCPUs (AMD EPYC, Intel Xeon).", "PBEsol points of a first look at a cluster (first steps chosen on PET-OMat-S v1.0.0, corrected to them), in the DFT code, 10 runs (113 atoms): 128 to 351 s each on 16 vCPUs (AMD EPYC, Intel Xeon).", "PBEsol points that relax a cluster (first steps chosen on PET-OMat-S v1.0.0, corrected to them), in the DFT code, 4 runs (113 atoms): 168 to 338 s each on 16 vCPUs (AMD EPYC, Intel Xeon).", "PBEsol points that relax a cluster, in the DFT code, 3 runs (113 atoms): 193 to 473 s each on 16 vCPUs (AMD EPYC).", "PBEsol points that relax a cluster, with the search for lower states, in the DFT code, 2 runs (113 atoms): 821 to 1,056 s each on 32 vCPUs (AMD EPYC).", "r²SCAN+rVV10 points that relax a cluster, with the search for lower states, in the DFT code, 2 runs (113 atoms): 1,131 to 2,520 s each on 32 vCPUs (AMD EPYC).", "RPBE points that relax a cluster, with the search for lower states, in the DFT code, 2 runs (113 atoms): 626 to 1,381 s each on 32 vCPUs (AMD EPYC).", "PBEsol single points of a cluster lifted off its slab, with the search for lower states, in the DFT code, 2 runs (5 atoms): 164 to 169 s each on 8 vCPUs (Intel Xeon)."]}